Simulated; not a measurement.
{"formula": "Ca2ZnAl7", "space_group": "P4mm", "property": "plasma frequency and Fermi velocity", "method": {"name": "r²SCAN", "program": "The DFT code and BoltzTraP2 26.3.1", "known_error": "In our tests on 28 metals, its plasma frequencies missed the measured ones by 13% in the median and were mostly too high, most of all in the magnets Fe and FeSn, at 1.7 and 2.6 times the measured."}, "notes": ["BoltzTraP2 interpolated the bands from 1632 irreducible k-points. The sums over the Fermi surface are at 300 K, without spin–orbit coupling. The plasma frequency is Drude's, unscreened. All electrons are taken to have one mean free path λ, which isn't calculated. Correlations that make electrons heavier are left out."], "caution": "The crystal's structure or ground state is in some doubt; see the notes after the results.", "values": {"plasma_frequency_eV": 4.11, "rms_fermi_velocity_1e5_m_per_s": 7.55, "resistivity_times_mean_free_path_1e-16_ohm_m2": 24.2, "lowest_plasma_frequency_eV": 2.14, "highest_plasma_frequency_eV": 4.8, "resistivity_times_mean_free_path_along_best_axis_1e-16_ohm_m2": 18.2, "resistivity_times_mean_free_path_along_worst_axis_1e-16_ohm_m2": 71.2}, "structure": {"cell": {"a": 4.24, "c": 11.29}, "sites": [["Ca", "1a", 0, 0, 0], ["Ca", "1b", 0.5, 0.5, 0.4953], ["Zn", "1a", 0, 0, 0.3857], ["Al", "1a", 0, 0, 0.6037], ["Al", "1b", 0.5, 0.5, 0.1126], ["Al", "1b", 0.5, 0.5, 0.8865], ["Al", "2c", 0.5, 0, 0.255], ["Al", "2c", 0.5, 0, 0.7459]], "relaxed_in": "r²SCAN", "starting_structure": "a guess, made by putting other elements into another crystal's structure, and relaxing or resizing it with learned potentials"}, "ground_state": {"method": "r²SCAN", "program": "dft", "energy_above_hull_meV_per_atom": 0, "magnetic_order": "none"}, "notes_on_the_results": {"notes": ["The plasma frequency is 4.80 eV in the ab plane and 2.14 along c, with a root mean square of 4.11. On their own k-mesh, these sums have 0.23 states per eV and atom at the Fermi level.", "The resistivity times λ is 18.2 × 10⁻¹⁶ Ω m² in the ab plane and 71.2 along c, with a harmonic mean of 24.2.", "The remaining notes are on the crystal's structure and ground state.", "Learned potentials relaxed some other structures of this formula and put them higher, and DFT didn't calculate them, so one may still be lower."]}, "run_times": {"this_property": ["r²SCAN single point with band energies (10 atoms, 256 k-points, bands at 50 k-points): 17 s on 4 vCPUs (AMD EPYC).", "r²SCAN single point with band energies, 8 runs (10 atoms, 256 k-points): from 11 s (bands at 105 k-points) to 38 s (bands at 1,632 k-points) on 16 vCPUs (AMD EPYC), summing to 2.4 min.", "BoltzTraP2, band interpolation and Boltzmann transport, 5 runs (10 atoms): from 6 s (5 bands, 50 irreducible k-points) to 20 s (5 bands, 1,632 irreducible k-points) on 4 vCPUs (Intel Xeon), summing to 47 s.", "Together these used 42 vCPU-minutes."]}}